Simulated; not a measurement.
{"material": "Fm-3m LaSe(100) on Pm-3m KMgH₃(110)", "family": "metals on semiconductors and insulators", "design": {"substrate": "KMgH3", "film": "LaSe", "fit": 1}, "method": "One abrupt interface between two stoichiometric slabs in vacuum, at 0 K, with the film strained to the substrate. Indices are on the axes of each space group's standard setting. Each crystal was relaxed beforehand in r²SCAN+rVV10 in VASP. The learned potential PET-MAD ranked its faces and endings, and with D3 chose the arrangement, and but for magnetic metals and some other magnets set the film's thinning and inner displacements and each slab's far face, which DFT holds as they are. r²SCAN+rVV10 in our DFT code (PAW, 480 eV, dipole correction) relaxed up to 6 Å on each side of the interface, and the same atoms of each slab alone, for up to three pairs of endings. The values are those of the pair with the highest work of separation less the cost of its two cuts, which is the potential's less what the bare slabs gain in DFT. Band edges are those of the unstrained bulk crystals in HSE06, plus any spin–orbit shift from r²SCAN in VASP, lined up by the atoms' potentials in each slab's middle, and followed to the interface along any field there.", "check_against_measurements": {"summary": "The barriers were compared with published measurements on 249 pairs, whatever face was measured and with a pair's two barriers related by its measured gap, and were 0.45 eV off for electrons and 0.53 for holes (root mean square), with the largest misses on wide gaps. Their differences between two substrates under one metal beat predicting none, though for electrons only narrowly without the gaps of over 5 eV, but those between two metals on one substrate didn't: they were 0.44 eV off against 0.38, though 70% of those measured at 0.2 eV or more had the right sign. The works were compared with those of 62 pairs, mostly from liquid drops on ceramics or glass and then raised by 28% (the median by which the solid metals' calculated surface energies exceed their liquids' measured surface tensions), and were 0.76 J/m² too high on average, most of all on nitrides, SiC and diamond, and their differences were worse than predicting none (1.04 against 0.54 J/m²). The dipole is unchecked. Where two metals' barriers were calculated to differ by 0.65 eV or more, the measured difference was typically a third of that, so a ranking of metals is the calculation's, and may not hold in real contacts. The 25 electron barriers that were calculated at 0.6 eV or less, with 1.5 eV or more for holes, were 0.5 eV too low on average. About a fifth of the library was added after this comparison: most of its magnets, ordered alloys and semimetals, every crystal of over 24 atoms, and those with Pr, Nd or a noble gas. Eleven electron barriers with those metals, seven of them Cr's, were then 0.77 eV off, or 0.43 without Cr on BN, which was 2.2 eV too low. Three more were stopped unfinished.", "properties": {"electron barrier": {"bar": "missed, with an error in a change of substrate of 0.63 eV, against a bar of 0.40 and 1.31 for predicting no change", "least_change_taken_as_resolved": "0.65 eV"}, "hole barrier": {"bar": "missed, with an error in a change of substrate of 0.80 eV, against a bar of 0.40 and 1.71 for predicting no change", "least_change_taken_as_resolved": "0.8 eV"}}, "failed": {"a barrier's change between two metals on one substrate": "an error of 0.44 eV, against a bar of 0.40 and 0.38 for predicting no change", "work of separation": "an error in a change of 1.04 J/m², against a bar of 0.45 and 0.54 for predicting no change"}}, "known_limit": "Against measurements of liquid metals on crystals with a gap, this method's works of separation did worse than predicting no change. They are those of ideal, clean faces, and can be many times the measured ones, above all on diamond, SiC and nitrides.", "warnings": ["Nothing tests how far the two crystals would react in time, or whether this interface could be grown. Other faces, endings or oxygen contents can give very different values."], "caution": "Some of these results are doubtful; see the notes after them.", "substrate": {"formula": "KMgH3", "space_group": "Pm-3m", "lattice_lengths_A": [3.974, 3.974, 3.974], "face": "(110)", "cells_in_the_ending": 1, "outer_planes_before_relaxing": "H, KMgH at 1.4 Å, H₂ at 2.8 Å (the cut goes through a plane of H₂, and leaves it partly filled, with H)", "on_the_relaxed_bare_face": "each element's outermost atom lies at a depth of 0.0 Å for H, 1.0 Å for K and 1.3 Å for Mg", "hse06_gap_eV": 3.62, "r2scan_rvv10_gap_without_spin_orbit_coupling_eV": 3.22, "spin_orbit_coupling_included": false, "bare_ionisation_energy_eV": 6.0, "bare_electron_affinity_eV": 2.38}, "film": {"formula": "LaSe", "space_group": "Fm-3m", "lattice_lengths_A": [6.083, 6.083, 6.083], "face": "(100)", "cells_in_the_ending": 1, "outer_planes_before_relaxing": "LaSe, LaSe at 3.0 Å", "on_the_relaxed_bare_face": "each element's outermost atom lies at a depth of 0.0 Å for Se and 0.3 Å for La", "note": "The lattice lengths are the unstrained crystal's, and the bare levels the strained film's.", "bare_work_function_eV": 2.3}, "fit": "6 cells of LaSe(100) on 5 of KMgH₃(110), with [01-3] along [1-1-2], in 111.6 Å² and 223 atoms; the film is strained by +3.3% and −2.6% in the plane and +0.1% along its normal", "values": {"electron_barrier_eV": 0.25, "hole_barrier_eV": 3.36, "work_of_separation_J_per_m2": 0.71, "shortest_distance_across_A": 2.3, "interface_dipole_eV": -0.34}, "standard_errors": {}, "definitions": {"electron_barrier_eV": "The substrate's conduction edge less the Fermi level.", "hole_barrier_eV": "The Fermi level less the substrate's valence edge.", "work_of_separation_J_per_m2": "The energy to part the interface into two relaxed slabs, with the film still strained.", "shortest_distance_across_A": "The shortest distance between an atom of the substrate and one of the film.", "interface_dipole_eV": "How far joining raises the film's levels against the substrate's, from where a common vacuum level puts them."}, "search": ["the learned potential PET-MAD, with D3's dispersion, relaxed 32 placings, and has a work of separation of 0.84 J/m² for this one", "KMgH₃ ends, before relaxing and in one cell of its face, in H, KMgH at 1.4 Å, H₂ at 2.8 Å (the cut goes through a plane of H₂, and leaves it partly filled, with H)", "LaSe ends, before relaxing and in one cell of its face, in LaSe, LaSe at 3.0 Å"], "other_endings": [], "bonding": "shortest distance across 2.30 Å (La–H, the film's atom first); contacts within 1.17 times their covalent radii and 0.7 Å of both atoms' shortest: La–H 4.5 per nm² at 2.30–2.41 Å, Se–Mg 0.9 per nm² at 2.96 Å, Se–K 3.6 per nm² at 3.23–3.50 Å, La–K 0.9 per nm² at 3.75 Å", "structure": {"cell_A": [[-7.947, 5.619, 0.0], [-3.974, -11.239, 0.0], [0.0, 0.0, 44.8]], "symbols": "H K Mg H H H K Mg H H H K Mg H H H K Mg H H H K Mg H H H K Mg H H H K Mg H H H K Mg H H H K Mg H H H K Mg H H H K Mg H H H K Mg H H H K Mg H H H K Mg H H H K Mg H H H K Mg H H H K Mg H H H K Mg H H H K Mg H H H K Mg H H H K Mg H H H K Mg H H H K Mg H H H K Mg H H H K Mg H H H K Mg H H H K Mg H H H K Mg H H H K Mg H H H K Mg H H H K Mg H H H K Mg H H H K Mg H H H K Mg H H H K Mg H H La Se La Se La Se La Se La Se La Se La Se La Se La Se La Se La Se La Se La Se La Se La Se La Se La Se La Se La Se La Se La Se La Se La Se La Se", "substrate_atoms": 175, "positions_from_the_learned_potential_A": [[-5.96, -1.51, 7.12], [-7.95, -5.72, 8.14], [-5.96, -2.71, 8.48], [-7.95, -2.99, 8.47], [-5.96, -4.3, 9.66], [-5.96, -1.46, 9.89], [-7.95, -2.84, 11.19], [-5.96, -5.63, 11.15], [-7.95, -5.61, 11.17], [-5.96, -1.4, 12.57], [-5.96, -4.21, 12.57], [-7.95, -5.62, 13.98], [-5.96, -2.81, 13.98], [-7.95, -2.81, 13.98], [-5.96, -4.21, 15.38], [-5.96, -1.4, 15.38], [-7.95, -2.81, 16.79], [-5.96, -5.62, 16.79], [-7.95, -5.62, 16.79], [-5.96, -1.4, 18.19], [-5.96, -4.21, 18.19], [-7.95, -5.62, 19.6], [-5.96, -2.81, 19.6], [-7.95, -2.81, 19.6], [-5.95, -4.21, 21.06], [-5.96, -1.4, 21.03], [-7.92, -2.82, 22.31], [-5.94, -5.62, 22.4], [-7.93, -5.62, 22.48], [-5.91, -1.41, 23.75], [-5.9, -4.25, 23.93], [-7.85, -5.57, 25.12], [-6.03, -2.67, 25.13], [-7.93, -2.88, 24.97], [-6.14, -1.25, 26.36], [-5.96, 4.11, 7.12], [-7.95, -0.1, 8.14], [-5.96, 2.91, 8.48], [-7.95, 2.63, 8.47], [-5.96, 1.32, 9.66], [-5.96, 4.16, 9.89], [-7.95, 2.78, 11.19], [-5.96, -0.01, 11.15], [-7.95, 0.01, 11.17], [-5.96, 4.21, 12.57], [-5.96, 1.4, 12.57], [-7.95, -0.0, 13.98], [-5.96, 2.81, 13.98], [-7.95, 2.81, 13.98], [-5.96, 1.4, 15.38], [-5.96, 4.21, 15.38], [-7.95, 2.81, 16.79], [-5.96, -0.0, 16.79], [-7.95, -0.0, 16.79], [-5.96, 4.21, 18.19], [-5.96, 1.4, 18.19], [-7.95, -0.0, 19.6], [-5.96, 2.81, 19.6], [-7.95, 2.81, 19.6], [-5.97, 1.43, 21.08], [-5.96, 4.21, 21.03], [-7.93, 2.81, 22.39], [-5.95, 0.0, 22.4], [-7.95, 0.02, 22.48], [-6.01, 4.19, 23.82], [-5.99, 1.4, 24.07], [-8.05, -0.02, 25.19], [-5.89, 2.97, 25.34], [-7.92, 2.72, 25.69], [-9.77, -6.68, 26.41], [-1.99, -1.51, 7.12], [-3.98, -5.72, 8.14], [-1.99, -2.71, 8.48], [-3.98, -2.99, 8.47], [-1.99, -4.3, 9.66], [-1.99, -1.46, 9.89], [-3.98, -2.84, 11.19], [-9.93, -0.01, 11.15], [-3.98, -5.61, 11.17], [-1.99, -1.4, 12.57], [-1.99, -4.21, 12.57], [-3.97, -5.62, 13.98], [-1.99, -2.81, 13.98], [-3.97, -2.81, 13.98], [-1.99, -4.21, 15.38], [-1.99, -1.4, 15.38], [-3.97, -2.81, 16.79], [-1.99, -5.62, 16.79], [-3.97, -5.62, 16.79], [-1.99, -1.4, 18.19], [-1.99, -4.21, 18.19], [-3.97, -5.62, 19.6], [-1.99, -2.81, 19.6], [-3.97, -2.81, 19.6], [-1.98, -4.19, 21.06], [-2.0, -1.41, 21.04], [-3.98, -2.81, 22.36], [-9.93, -0.01, 22.34], [-3.96, -5.61, 22.47], [-2.01, -1.43, 23.8], [-1.98, -4.24, 23.97], [-3.89, -5.74, 25.22], [-2.05, -2.74, 25.14], [-4.04, -2.98, 25.43], [-1.79, -1.53, 26.48], [-5.96, -7.13, 7.12], [-3.98, -0.1, 8.14], [-5.96, -8.33, 8.48], [-3.98, 2.63, 8.47], [-1.99, 1.32, 9.66], [-5.96, -7.08, 9.89], [-3.98, 2.78, 11.19], [-1.99, -0.01, 11.15], [-3.98, 0.01, 11.17], [-5.96, -7.02, 12.57], [-1.99, 1.4, 12.57], [-3.97, -0.0, 13.98], [-5.96, -8.43, 13.98], [-3.97, 2.81, 13.98], [-1.99, 1.4, 15.38], [-5.96, -7.02, 15.38], [-3.97, 2.81, 16.79], [-1.99, -0.0, 16.79], [-3.97, -0.0, 16.79], [-5.96, -7.02, 18.19], [-1.99, 1.4, 18.19], [-3.97, -0.0, 19.6], [-5.96, -8.43, 19.6], [-3.97, 2.81, 19.6], [-2.0, 1.41, 21.02], [-5.95, -7.03, 21.07], [-3.99, 2.81, 22.41], [-2.0, 0.01, 22.37], [-3.98, 0.01, 22.47], [-5.91, -7.0, 23.97], [-2.0, 1.4, 23.77], [-4.0, -0.04, 25.32], [-5.95, -8.54, 25.18], [-7.92, -8.35, 25.25], [-2.09, 1.3, 26.36], [-9.94, -1.51, 7.12], [-7.95, 5.52, 8.14], [-9.93, -2.71, 8.48], [-3.98, -8.61, 8.47], [-9.94, -4.3, 9.66], [-9.94, -1.46, 9.89], [-3.98, -8.46, 11.19], [-9.93, -5.63, 11.15], [-3.98, -11.23, 11.17], [-9.93, -1.4, 12.57], [-9.93, -4.21, 12.57], [0.0, 0.0, 13.98], [-9.93, -2.81, 13.98], [-3.97, -8.43, 13.98], [-9.93, -4.21, 15.38], [-9.93, -1.4, 15.38], [-3.97, -8.43, 16.79], [-9.93, -5.62, 16.79], [0.0, 0.0, 16.79], [-9.93, -1.4, 18.19], [-9.93, -4.21, 18.19], [0.0, 0.0, 19.6], [-9.93, -2.81, 19.6], [-3.97, -8.43, 19.6], [-9.93, -4.21, 21.06], [-9.93, -1.4, 21.01], [-4.0, -8.45, 22.35], [-9.95, -5.65, 22.39], [-0.01, -0.01, 22.45], [-9.96, -1.39, 23.74], [-9.94, -4.32, 23.89], [-0.04, 0.01, 25.23], [-9.89, -2.8, 24.98], [-3.95, -8.5, 25.21], [-9.9, -1.73, 26.43], [-9.66, 0.37, 37.38], [-6.68, -0.56, 37.68], [-6.68, -0.57, 34.53], [-9.66, 0.37, 34.49], [-9.68, 0.38, 31.47], [-6.7, -0.57, 31.53], [-6.7, -0.74, 28.59], [-9.67, 0.48, 28.31], [-11.65, -5.25, 37.38], [-8.67, -6.18, 37.68], [-8.67, -6.19, 34.53], [-11.65, -5.25, 34.49], [-11.64, -5.23, 31.52], [-8.69, -6.2, 31.51], [-8.77, -6.3, 28.55], [-11.65, -5.18, 28.48], [-5.69, -7.12, 37.38], [-10.66, -2.44, 37.68], [-10.65, -2.44, 34.53], [-5.69, -7.12, 34.49], [-5.7, -7.11, 31.42], [-10.66, -2.42, 31.49], [-10.68, -2.36, 28.5], [-5.72, -7.04, 28.04], [-7.68, -3.37, 37.38], [-4.69, -4.31, 37.68], [-4.69, -4.31, 34.53], [-7.68, -3.37, 34.49], [-7.69, -3.4, 31.47], [-4.7, -4.31, 31.54], [-4.72, -4.25, 28.65], [-7.75, -3.51, 28.32], [-3.7, -1.5, 37.38], [-8.67, 3.18, 37.68], [-8.67, 3.18, 34.53], [-3.7, -1.5, 34.49], [-3.72, -1.5, 31.54], [-8.66, 3.19, 31.39], [-8.59, 3.23, 28.28], [-3.7, -1.46, 28.55], [-5.69, 2.25, 37.38], [-2.71, 1.31, 37.68], [-2.71, 1.31, 34.53], [-5.69, 2.25, 34.49], [-5.65, 2.22, 31.47], [-2.69, 1.31, 31.55], [-2.66, 1.35, 28.6], [-5.69, 2.05, 28.25]], "relaxed_positions_A": [[-5.96, -1.51, 7.12], [-7.95, -5.72, 8.14], [-5.96, -2.71, 8.48], [-7.95, -2.99, 8.47], [-5.96, -4.3, 9.66], [-5.96, -1.46, 9.89], [-7.95, -2.84, 11.19], [-5.96, -5.63, 11.15], [-7.95, -5.61, 11.17], [-5.96, -1.4, 12.57], [-5.96, -4.21, 12.57], [-7.95, -5.62, 13.98], [-5.96, -2.81, 13.98], [-7.95, -2.81, 13.98], [-5.96, -4.21, 15.38], [-5.96, -1.4, 15.38], [-7.95, -2.81, 16.79], [-5.96, -5.62, 16.79], [-7.95, -5.62, 16.79], [-5.96, -1.4, 18.19], [-5.96, -4.21, 18.19], [-7.95, -5.62, 19.6], [-5.96, -2.81, 19.6], [-7.95, -2.81, 19.6], [-5.95, -4.22, 21.01], [-5.97, -1.4, 21.0], [-7.91, -2.83, 22.35], [-5.94, -5.62, 22.43], [-7.93, -5.63, 22.42], [-5.89, -1.46, 23.75], [-5.9, -4.24, 23.89], [-7.79, -5.57, 25.15], [-6.07, -2.66, 25.26], [-7.96, -2.88, 24.98], [-6.18, -1.13, 26.34], [-5.96, 4.11, 7.12], [-7.95, -0.1, 8.14], [-5.96, 2.91, 8.48], [-7.95, 2.63, 8.47], [-5.96, 1.32, 9.66], [-5.96, 4.16, 9.89], [-7.95, 2.78, 11.19], [-5.96, -0.01, 11.15], [-7.95, 0.01, 11.17], [-5.96, 4.21, 12.57], [-5.96, 1.4, 12.57], [-7.95, 0.0, 13.98], [-5.96, 2.81, 13.98], [-7.95, 2.81, 13.98], [-5.96, 1.4, 15.38], [-5.96, 4.21, 15.38], [-7.95, 2.81, 16.79], [-5.96, 0.0, 16.79], [-7.95, 0.0, 16.79], [-5.96, 4.21, 18.19], [-5.96, 1.4, 18.19], [-7.95, 0.0, 19.6], [-5.96, 2.81, 19.6], [-7.95, 2.81, 19.6], [-5.97, 1.42, 21.05], [-5.96, 4.22, 20.98], [-7.92, 2.79, 22.46], [-5.94, 0.0, 22.47], [-7.95, 0.01, 22.45], [-5.98, 4.17, 23.76], [-5.94, 1.36, 23.99], [-8.1, -0.02, 25.25], [-5.87, 3.0, 25.38], [-7.87, 2.7, 25.4], [-9.68, -6.6, 26.35], [-1.99, -1.51, 7.12], [-3.98, -5.72, 8.14], [-1.99, -2.71, 8.48], [-3.98, -2.99, 8.47], [-1.99, -4.3, 9.66], [-1.99, -1.46, 9.89], [-3.98, -2.84, 11.19], [-9.93, -0.01, 11.15], [-3.98, -5.61, 11.17], [-1.99, -1.4, 12.57], [-1.99, -4.21, 12.57], [-3.97, -5.62, 13.98], [-1.99, -2.81, 13.98], [-3.97, -2.81, 13.98], [-1.99, -4.21, 15.38], [-1.99, -1.4, 15.38], [-3.97, -2.81, 16.79], [-1.99, -5.62, 16.79], [-3.97, -5.62, 16.79], [-1.99, -1.4, 18.19], [-1.99, -4.21, 18.19], [-3.97, -5.62, 19.6], [-1.99, -2.81, 19.6], [-3.97, -2.81, 19.6], [-1.99, -4.21, 21.03], [-1.99, -1.42, 21.01], [-3.99, -2.83, 22.41], [-9.94, -0.02, 22.38], [-3.96, -5.63, 22.41], [-2.05, -1.47, 23.8], [-2.03, -4.26, 23.95], [-3.92, -5.78, 25.25], [-2.01, -2.77, 25.22], [-4.07, -3.08, 25.59], [-1.71, -1.55, 26.51], [-5.96, -7.13, 7.12], [-3.98, -0.1, 8.14], [-5.96, -8.33, 8.48], [-3.98, 2.63, 8.47], [-1.99, 1.32, 9.66], [-5.96, -7.08, 9.89], [-3.98, 2.78, 11.19], [-1.99, -0.01, 11.15], [-3.98, 0.01, 11.17], [-5.96, -7.02, 12.57], [-1.99, 1.4, 12.57], [-3.97, 0.0, 13.98], [-5.96, -8.43, 13.98], [-3.97, 2.81, 13.98], [-1.99, 1.4, 15.38], [-5.96, -7.02, 15.38], [-3.97, 2.81, 16.79], [-1.99, 0.0, 16.79], [-3.97, 0.0, 16.79], [-5.96, -7.02, 18.19], [-1.99, 1.4, 18.19], [-3.97, 0.0, 19.6], [-5.96, -8.43, 19.6], [-3.97, 2.81, 19.6], [-1.99, 1.39, 20.97], [-5.95, -7.04, 21.03], [-3.99, 2.79, 22.44], [-2.01, -0.01, 22.4], [-3.98, -0.02, 22.39], [-5.92, -7.01, 23.91], [-2.03, 1.39, 23.72], [-3.99, -0.07, 25.4], [-5.96, -8.56, 25.19], [-7.91, -8.37, 25.15], [-2.12, 1.3, 26.38], [-9.94, -1.51, 7.12], [-7.95, 5.52, 8.14], [-9.93, -2.71, 8.48], [-3.98, -8.61, 8.47], [-9.94, -4.3, 9.66], [-9.94, -1.46, 9.89], [-3.98, -8.46, 11.19], [-9.93, -5.63, 11.15], [-3.98, -11.23, 11.17], [-9.93, -1.4, 12.57], [-9.93, -4.21, 12.57], [0.0, 0.0, 13.98], [-9.93, -2.81, 13.98], [-3.97, -8.43, 13.98], [-9.93, -4.21, 15.38], [-9.93, -1.4, 15.38], [-3.97, -8.43, 16.79], [-9.93, -5.62, 16.79], [0.0, 0.0, 16.79], [-9.93, -1.4, 18.19], [-9.93, -4.21, 18.19], [0.0, 0.0, 19.6], [-9.93, -2.81, 19.6], [-3.97, -8.43, 19.6], [-9.93, -4.22, 21.02], [-9.93, -1.4, 20.97], [-4.01, -8.47, 22.36], [-9.94, -5.66, 22.42], [-0.02, -0.03, 22.4], [-9.96, -1.44, 23.69], [-9.92, -4.32, 23.84], [-0.03, -0.0, 25.32], [-9.93, -2.83, 24.99], [-4.0, -8.55, 25.04], [-10.07, -1.72, 26.38], [-9.69, 0.41, 37.44], [-6.71, -0.52, 37.74], [-6.71, -0.53, 34.59], [-9.69, 0.41, 34.55], [-9.7, 0.41, 31.42], [-6.71, -0.5, 31.59], [-6.67, -0.68, 28.61], [-9.6, 0.47, 28.28], [-11.68, -5.21, 37.44], [-8.7, -6.14, 37.74], [-8.7, -6.15, 34.59], [-11.68, -5.21, 34.55], [-11.65, -5.21, 31.54], [-8.68, -6.13, 31.56], [-8.81, -6.25, 28.56], [-11.65, -5.14, 28.5], [-5.72, -7.08, 37.44], [-10.68, -2.4, 37.74], [-10.68, -2.4, 34.59], [-5.72, -7.08, 34.55], [-5.72, -7.09, 31.36], [-10.69, -2.4, 31.57], [-10.58, -2.33, 28.54], [-5.68, -6.98, 28.03], [-7.7, -3.33, 37.44], [-4.72, -4.27, 37.74], [-4.72, -4.27, 34.59], [-7.71, -3.33, 34.55], [-7.7, -3.33, 31.45], [-4.73, -4.29, 31.53], [-4.61, -4.18, 28.57], [-7.69, -3.46, 28.32], [-3.73, -1.46, 37.44], [-8.7, 3.22, 37.74], [-8.7, 3.22, 34.59], [-3.73, -1.46, 34.55], [-3.73, -1.46, 31.59], [-8.68, 3.21, 31.53], [-8.7, 3.28, 28.5], [-3.7, -1.37, 28.6], [-5.72, 2.29, 37.44], [-2.74, 1.35, 37.74], [-2.74, 1.35, 34.59], [-5.72, 2.28, 34.55], [-5.67, 2.29, 31.44], [-2.71, 1.34, 31.61], [-2.65, 1.45, 28.63], [-5.71, 2.14, 28.21]], "largest_force_eV_per_A": 0.042}, "notes_on_the_results": {"warnings": ["KMgH₃'s bare levels, and so the dipole, are those of its partly filled plane, and may be far from a real surface's. So may the line-up, where the crystals hardly bond.", "The joined cell has rearranged, moving an atom of H in KMgH₃ by 2.9 Å, and another search could end elsewhere."]}, "run_times": ["structure search with the learned potential PET-MAD and D3 (223 atoms): 487 s on 16 vCPUs (AMD EPYC).", "r²SCAN+rVV10 potentials and edges of a bulk crystal in our DFT code (5 atoms): 7 s on 16 vCPUs (AMD EPYC).", "HSE06 band edges of a bulk crystal in our DFT code (5 atoms): 4 s on 16 vCPUs (Intel Xeon).", "r²SCAN+rVV10 relaxation of a slab in our DFT code, 3 runs (48 to 223 atoms): 67 to 401 s each on 16 vCPUs (Intel Xeon).", "r²SCAN+rVV10 single point of a slab in our DFT code, 3 runs (48 to 223 atoms): 87 to 494 s each on 16 vCPUs (AMD EPYC, Intel Xeon)."]}